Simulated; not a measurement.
{"series": "Adsorption of light diatomic gases on amorphous Al₂O₃ with 7.2 F per nm²", "what_changes": "the molecule", "about": "These values are gathered from the members' own records, and the series may have further members that aren't given here. A pair of members is compared in the methods that have both. The methods disagree on it if two put it in opposite orders, each by more than any stated margin, and it's otherwise too close to tell if one is within that margin. Signs are counted likewise. A percentage is null where the mean size is within the margin. Agreement between methods doesn't show that they're right.", "quantities": [{"quantity": "adsorption energy, in eV", "methods_and_checks": ["Plane-wave PAW DFT, with one adsorbate in a periodic slab's cell. A learned potential proposed the poses, r²SCAN+rVV10 relaxed the best, and the other functionals took its lowest structure, which they relaxed again on metals and left as it was elsewhere, so another form may be lower in them. Each value is for the lowest structure found in which the adsorbate stays whole, counted from the clean slab and the free adsorbate, and is negative for binding. A member that reacted in every start, or in effect in its lowest structure, is missing. Reactions weren't searched for and no barrier was calculated, so a member with no remark on a lower product may be only metastable too. Members can also differ in their cell, as each one's coverage shows, and unlike surfaces in their slab's thickness and in how fully they're ended."], "members": [{"member": "H2", "note": "0.9 per nm²; no bond to the surface; counted from a metastable form of the clean slab; its class is unchecked against measurements", "r²SCAN+rVV10": -0.19, "rev-vdW-DF2": -0.14, "RPBE-D3": -0.14, "HSE06-D3": -0.19, "ωB97M-V": -0.19}, {"member": "N2", "note": "0.9 per nm²; N bonded to the surface's Al at 2.23 Å; counted from a metastable form of the clean slab; its class is unchecked against measurements", "r²SCAN+rVV10": -0.4, "rev-vdW-DF2": -0.34, "RPBE-D3": -0.29, "HSE06-D3": -0.37, "ωB97M-V": -0.37}, {"member": "CO", "note": "0.9 per nm²; C bonded to the surface's Al at 2.22 Å; counted from a metastable form of the clean slab; its class is unchecked against measurements", "r²SCAN+rVV10": -0.62, "rev-vdW-DF2": -0.56, "RPBE-D3": -0.52, "HSE06-D3": -0.6, "ωB97M-V": -0.54}, {"member": "NO", "note": "0.9 per nm²; N bonded to the surface's Al at 2.22 Å; counted from a metastable form of the clean slab; its class is unchecked against measurements", "r²SCAN+rVV10": -0.55, "rev-vdW-DF2": -0.48, "RPBE-D3": -0.43, "HSE06-D3": -0.47, "ωB97M-V": -0.48}, {"member": "O2", "note": "0.9 per nm²; O partly bonded to the surface's Al at 2.35 Å; counted from a metastable form of the clean slab; its class is unchecked against measurements", "r²SCAN+rVV10": -0.28, "rev-vdW-DF2": -0.19, "RPBE-D3": -0.14, "HSE06-D3": -0.19, "ωB97M-V": -0.25}], "agreement": {"margin": 0.05, "all methods": {"on_each_member's_sign": {"agree": 5, "disagree": 0}, "on_each_pair's_order": {"agree": 9, "disagree": 0, "too_close_to_tell": 1}}, "rev-vdW-DF2 against r²SCAN+rVV10": {"on_each_member's_sign": {"agree": 5, "disagree": 0}, "on_each_pair's_order": {"agree": 9, "disagree": 0, "too_close_to_tell": 1}, "mean_difference": 0.066, "mean_absolute_difference_as_percent_of_the_mean_size": 16.2, "mean_absolute_difference_in_changes_between_members_as_percent_of_their_mean_size": 8.0}, "RPBE-D3 against r²SCAN+rVV10": {"on_each_member's_sign": {"agree": 5, "disagree": 0}, "on_each_pair's_order": {"agree": 9, "disagree": 0, "too_close_to_tell": 1}, "mean_difference": 0.104, "mean_absolute_difference_as_percent_of_the_mean_size": 25.5, "mean_absolute_difference_in_changes_between_members_as_percent_of_their_mean_size": 17.7}, "HSE06-D3 against r²SCAN+rVV10": {"on_each_member's_sign": {"agree": 5, "disagree": 0}, "on_each_pair's_order": {"agree": 9, "disagree": 0, "too_close_to_tell": 1}, "mean_difference": 0.044, "mean_absolute_difference_as_percent_of_the_mean_size": 10.8, "mean_absolute_difference_in_changes_between_members_as_percent_of_their_mean_size": 21.2}, "ωB97M-V against r²SCAN+rVV10": {"on_each_member's_sign": {"agree": 5, "disagree": 0}, "on_each_pair's_order": {"agree": 10, "disagree": 0}, "mean_difference": 0.042, "mean_absolute_difference_as_percent_of_the_mean_size": 10.3, "mean_absolute_difference_in_changes_between_members_as_percent_of_their_mean_size": 17.7}}}]}